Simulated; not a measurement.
{"series": "Adsorption of the compounds MF6 on Ir(111), with a quarter layer of O in fcc hollows (2×2)", "what_changes": "the central atom M", "about": "These values are gathered from the members' own records, and the series may have further members that aren't given here. A pair of members is compared in the methods that have both. The methods disagree on it if two put it in opposite orders, each by more than any stated margin, and it's otherwise too close to tell if one is within that margin. Signs are counted likewise. A percentage is null where the mean size is within the margin. Agreement between methods doesn't show that they're right.", "quantities": [{"quantity": "adsorption energy, in eV", "methods_and_checks": ["Plane-wave PAW DFT, with one adsorbate in a periodic slab's cell. A learned potential proposed the poses, r²SCAN+rVV10 relaxed the best, and the other functionals took its lowest structure, which they relaxed again on metals and left as it was elsewhere, so another form may be lower in them. Each value is for the lowest structure found in which the adsorbate stays whole, counted from the clean slab and the free adsorbate, and is negative for binding. A member that reacted in every start, or in effect in its lowest structure, is missing. Reactions weren't searched for and no barrier was calculated, so a member with no remark on a lower product may be only metastable too. Members can also differ in their cell, as each one's coverage shows, and unlike surfaces in their slab's thickness and in how fully they're ended."], "members": [{"member": "SF6", "note": "1.0 per nm²; no bond to the surface; its class is unchecked against measurements", "r²SCAN+rVV10": -0.36, "rev-vdW-DF2": -0.24, "vdW-DF2": -0.27}, {"member": "MoF6", "note": "1.0 per nm²; Mo bonded to the surface's O at 1.77 Å, with 2 Mo–F bonds much stretched, with 2 Ir–O bonds of the slab opened; its class is unchecked against measurements; its own record has a doubt", "r²SCAN+rVV10": -1.29, "rev-vdW-DF2": -0.82}, {"member": "WF6", "note": "1.0 per nm²; W bonded to the surface's O at 1.79 Å, with 2 W–F bonds much stretched, with 2 Ir–O bonds of the slab opened; its class is unchecked against measurements; its own record has a doubt", "r²SCAN+rVV10": -0.98, "rev-vdW-DF2": -0.53, "vdW-DF2": -0.35}], "agreement": {"margin": 0.05, "all methods": {"on_each_member's_sign": {"agree": 3, "disagree": 0}, "on_each_pair's_order": {"agree": 3, "disagree": 0}}, "rev-vdW-DF2 against r²SCAN+rVV10": {"on_each_member's_sign": {"agree": 3, "disagree": 0}, "on_each_pair's_order": {"agree": 3, "disagree": 0}, "mean_difference": 0.347, "mean_absolute_difference_as_percent_of_the_mean_size": 39.5, "mean_absolute_difference_in_changes_between_members_as_percent_of_their_mean_size": 37.6}, "vdW-DF2 against r²SCAN+rVV10": {"on_each_member's_sign": {"agree": 2, "disagree": 0}, "on_each_pair's_order": {"agree": 1, "disagree": 0}, "mean_difference": 0.36, "mean_absolute_difference_as_percent_of_the_mean_size": 53.7, "mean_absolute_difference_in_changes_between_members_as_percent_of_their_mean_size": 87.1}}}]}